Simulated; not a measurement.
{"material": "4H SiC(10-10) on P4₂/mnm MgF₂(110)", "family": "junctions of semiconductors and insulators", "design": {"substrate": "MgF2", "film": "SiC 4H", "fit": 1}, "method": "One abrupt interface between two stoichiometric slabs in vacuum, at 0 K, with the film strained to the substrate. Indices are on the axes of each space group's standard setting. Each crystal was relaxed beforehand in r²SCAN+rVV10 in VASP. The learned potential PET-MAD ranked its faces and endings, and with D3 chose the arrangement, and but for magnetic metals and some other magnets set the film's thinning and inner displacements and each slab's far face, which DFT holds as they are. r²SCAN+rVV10 in our DFT code (PAW, 480 eV, dipole correction) relaxed up to 6 Å on each side of the interface, and the same atoms of each slab alone, for up to three pairs of endings. The values are those of the pair with the highest work of separation less the cost of its two cuts, which is the potential's less what the bare slabs gain in DFT. Band edges are those of the unstrained bulk crystals in HSE06, plus any spin–orbit shift from r²SCAN in VASP, lined up by the atoms' potentials in each slab's middle, and followed to the interface along any field there.", "check_against_measurements": {"summary": "The valence offsets were compared with published measurements on 103 pairs, whatever face was measured, and the conduction offsets on 40, many of them derived from measured gaps. They were 0.91 and 0.93 eV off (root mean square). Half of the valence offsets were within 0.38 eV, but 19 missed by over 1 eV, and the worst by 3.9 eV. Sorted afterwards, those with a face that is said to be made neutral by a partly filled plane, or with a warning of a field, did no better than predicting no change, and those with a gap of over 6 eV were about 1.2 eV off. The work and the dipole are unchecked. About a fifth of the library was added after this comparison: most of its magnets, ordered alloys and semimetals, every crystal of over 24 atoms, and those with Pr, Nd or a noble gas.", "properties": {"valence offset": {"bar": "missed, with a mean error in a change of 0.92 eV, against a bar of 0.35 and 1.76 for predicting no change", "least_change_taken_as_resolved": "0.95 eV"}, "conduction offset": {"bar": "missed, with a mean error in a change of 0.70 eV, against a bar of 0.35 and 1.42 for predicting no change", "least_change_taken_as_resolved": "0.95 eV"}}}, "warnings": ["Nothing tests how far the two crystals would react in time, or whether this interface could be grown. Other faces, endings or oxygen contents can give very different values."], "caution": "Some of these results are doubtful; see the notes after them.", "substrate": {"formula": "MgF2", "space_group": "P4_2/mnm", "lattice_lengths_A": [4.586, 4.586, 3.027], "face": "(110)", "cells_in_the_ending": 1, "outer_planes_before_relaxing": "F, Mg₂F₂ at 1.3 Å, F at 2.6 Å", "on_the_relaxed_bare_face": "each element's outermost atom lies at a depth of 0.0 Å for F and 1.1 Å for Mg", "hse06_gap_eV": 9.63, "r2scan_rvv10_gap_without_spin_orbit_coupling_eV": 8.14, "spin_orbit_coupling_included": false, "bare_ionisation_energy_eV": 11.39, "bare_electron_affinity_eV": 1.76}, "film": {"formula": "SiC", "space_group": "P6_3mc (4H)", "lattice_lengths_A": [3.074, 3.074, 10.063], "face": "(10-10)", "cells_in_the_ending": 1, "outer_planes_before_relaxing": "SiC, Si₂C₂ at 0.9 Å, SiC at 1.8 Å, SiC at 2.7 Å", "on_the_relaxed_bare_face": "each element's outermost atom lies at a depth of 0.0 Å for C and 0.1 Å for Si", "note": "The lattice lengths are the unstrained crystal's, and the bare levels the strained film's.", "hse06_gap_eV": 3.14, "r2scan_rvv10_gap_without_spin_orbit_coupling_eV": 2.57, "spin_orbit_coupling_included": false, "bare_ionisation_energy_eV": 6.13, "bare_electron_affinity_eV": 2.99}, "fit": "2 cells of SiC(10-10) on 3 of MgF₂(110), with [1-210] along [001], in 58.9 Å² and 220 atoms; the film is strained by −1.5% and −3.3% in the plane and +0.9% along its normal", "values": {"valence_offset_eV": 5.86, "conduction_offset_eV": -0.63, "work_of_separation_J_per_m2": 0.65, "shortest_distance_across_A": 1.72, "interface_dipole_eV": 0.6, "alignment": "straddling (type I), with the lower conduction edge in SiC and the higher valence edge in SiC"}, "standard_errors": {}, "definitions": {"valence_offset_eV": "The film's valence edge less the substrate's.", "conduction_offset_eV": "The film's conduction edge less the substrate's.", "work_of_separation_J_per_m2": "The energy to part the interface into two relaxed slabs, with the film still strained.", "shortest_distance_across_A": "The shortest distance between an atom of the substrate and one of the film.", "interface_dipole_eV": "How far joining raises the film's levels against the substrate's, from where a common vacuum level puts them."}, "search": ["the learned potential PET-MAD, with D3's dispersion, relaxed 32 placings, and has a work of separation of 0.88 J/m² for this one", "MgF₂ ends, before relaxing and in one cell of its face, in F, Mg₂F₂ at 1.3 Å, F at 2.6 Å", "SiC ends, before relaxing and in one cell of its face, in SiC, Si₂C₂ at 0.9 Å, SiC at 1.8 Å, SiC at 2.7 Å"], "other_endings": [], "bonding": "shortest distance across 1.72 Å (Si–F, the film's atom first); contacts within 1.17 times their covalent radii and 0.7 Å of both atoms' shortest: Si–F 3.4 per nm² at 1.72–1.79 Å, C–Mg 1.7 per nm² at 2.28 Å", "structure": {"cell_A": [[3.027, 0.0, 0.0], [0.0, 19.458, 0.0], [0.0, 0.0, 51.2]], "symbols": "F Mg Mg F F F F Mg Mg F F F F Mg Mg F F F F Mg Mg F F F F Mg Mg F F F F Mg Mg F F F F Mg Mg F F F F Mg Mg F F F F Mg Mg F F F F Mg Mg F F F F Mg Mg F F F F Mg Mg F F F F Mg Mg F F F F Mg Mg F F F F Mg Mg F F F F Mg Mg F F F F Mg Mg F F F F Mg Mg F F F Si C Si Si C C Si C Si C Si Si C C Si C Si C Si Si C C Si C Si C Si Si C C Si C Si C Si Si C C Si C Si C Si Si C C Si C Si C Si Si C C Si C Si C Si Si C C Si C Si C Si Si C C Si C Si C Si Si C C Si C Si C Si Si C C Si C Si C Si Si C C Si C Si C Si Si C C Si C Si C Si Si C C Si C", "substrate_atoms": 108, "positions_from_the_learned_potential_A": [[3.02, 0.01, 6.52], [0.0, 3.24, 7.93], [1.51, 0.0, 7.67], [1.52, 2.02, 7.72], [1.52, 4.47, 7.71], [3.02, 19.45, 9.08], [3.03, 3.25, 9.83], [0.0, 0.0, 11.05], [1.51, 3.24, 11.13], [1.51, 5.2, 11.09], [1.51, 1.29, 11.08], [0.0, 3.24, 12.38], [0.0, 0.0, 13.06], [0.0, 3.24, 14.34], [1.51, 0.0, 14.34], [1.51, 1.96, 14.34], [1.51, 4.52, 14.34], [0.0, 0.0, 15.62], [0.0, 3.24, 16.31], [0.0, 0.0, 17.59], [1.51, 3.24, 17.59], [1.51, 5.21, 17.59], [1.51, 1.28, 17.59], [0.0, 3.24, 18.87], [0.0, 0.0, 19.55], [3.03, 3.24, 20.77], [1.51, 0.0, 20.79], [1.51, 1.97, 20.8], [1.51, 4.52, 20.89], [0.0, 0.08, 22.1], [3.02, 3.15, 22.73], [0.0, 19.42, 24.02], [1.51, 3.19, 23.89], [1.51, 5.1, 24.07], [1.52, 1.26, 24.15], [3.02, 3.02, 25.26], [3.02, 6.49, 6.52], [0.0, 9.73, 7.93], [1.51, 6.49, 7.67], [1.52, 8.5, 7.72], [1.52, 10.96, 7.71], [3.02, 6.48, 9.08], [3.03, 9.73, 9.83], [0.0, 6.49, 11.05], [1.51, 9.73, 11.13], [1.51, 11.69, 11.09], [1.51, 7.77, 11.08], [0.0, 9.73, 12.38], [0.0, 6.49, 13.06], [0.0, 9.73, 14.34], [1.51, 6.49, 14.34], [1.51, 8.45, 14.34], [1.51, 11.01, 14.34], [0.0, 6.49, 15.62], [0.0, 9.73, 16.31], [0.0, 6.49, 17.59], [1.51, 9.73, 17.59], [1.51, 11.69, 17.59], [1.51, 7.77, 17.59], [0.0, 9.73, 18.87], [0.0, 6.49, 19.55], [3.03, 9.72, 20.85], [1.51, 6.48, 20.93], [1.51, 8.47, 20.95], [1.51, 10.99, 20.94], [3.03, 6.52, 22.26], [3.02, 9.65, 23.11], [3.02, 6.32, 24.55], [1.51, 9.68, 24.25], [1.52, 11.69, 24.17], [1.51, 7.72, 24.53], [1.51, 10.15, 26.18], [3.02, 12.98, 6.52], [0.0, 16.22, 7.93], [1.51, 12.97, 7.67], [1.52, 14.99, 7.72], [1.52, 17.44, 7.71], [3.02, 12.97, 9.08], [3.03, 16.22, 9.83], [0.0, 12.97, 11.05], [1.51, 16.22, 11.13], [1.51, 18.17, 11.09], [1.51, 14.26, 11.08], [0.0, 16.22, 12.38], [0.0, 12.97, 13.06], [0.0, 16.22, 14.34], [1.51, 12.97, 14.34], [1.51, 14.94, 14.34], [1.51, 17.49, 14.34], [0.0, 12.97, 15.62], [0.0, 16.22, 16.31], [0.0, 12.97, 17.59], [1.51, 16.22, 17.59], [1.51, 18.18, 17.59], [1.51, 14.25, 17.59], [0.0, 16.22, 18.87], [0.0, 12.97, 19.55], [0.0, 16.22, 20.8], [1.51, 12.99, 20.81], [1.51, 14.93, 20.81], [1.51, 17.52, 20.81], [0.0, 12.92, 22.1], [0.0, 16.24, 22.71], [3.03, 13.05, 24.03], [1.52, 16.28, 24.04], [1.52, 18.27, 24.04], [1.51, 14.27, 24.01], [0.0, 16.46, 25.15], [3.02, 18.16, 44.56], [3.02, 0.41, 44.68], [1.5, 1.18, 44.06], [1.5, 15.45, 43.7], [1.5, 12.7, 43.78], [1.5, 17.3, 44.0], [3.02, 13.15, 42.92], [3.02, 15.02, 42.81], [1.51, 18.1, 42.05], [1.51, 0.47, 42.1], [3.02, 1.03, 41.18], [3.02, 15.63, 41.07], [3.02, 12.6, 41.1], [3.02, 17.47, 41.17], [1.5, 13.18, 40.22], [1.5, 15.05, 40.2], [3.02, 18.07, 39.36], [3.02, 0.46, 39.36], [1.51, 1.04, 38.46], [1.5, 15.63, 38.44], [1.51, 12.61, 38.45], [1.51, 17.48, 38.45], [3.02, 13.2, 37.54], [3.02, 15.05, 37.53], [1.51, 18.07, 36.67], [1.51, 0.46, 36.68], [3.02, 1.04, 35.77], [3.02, 15.63, 35.75], [3.02, 12.61, 35.76], [3.02, 17.48, 35.76], [1.5, 13.2, 34.85], [1.5, 15.05, 34.84], [3.02, 18.07, 33.98], [3.02, 0.46, 33.99], [1.51, 1.04, 33.08], [1.5, 15.63, 33.07], [1.51, 12.61, 33.07], [1.51, 17.48, 33.08], [3.02, 13.2, 32.16], [3.02, 15.05, 32.16], [1.5, 18.06, 31.3], [1.5, 0.46, 31.32], [3.02, 1.04, 30.43], [3.02, 15.65, 30.37], [3.02, 12.6, 30.38], [3.02, 17.49, 30.42], [1.51, 13.23, 29.48], [1.51, 15.07, 29.47], [3.02, 18.08, 28.6], [3.02, 0.48, 28.68], [1.5, 0.92, 27.73], [1.5, 15.79, 27.61], [1.5, 12.49, 27.68], [1.5, 17.57, 27.78], [3.02, 13.23, 26.98], [3.02, 14.95, 27.09], [3.02, 8.43, 44.56], [3.02, 10.14, 44.68], [1.5, 10.91, 44.06], [1.5, 5.72, 43.7], [1.5, 2.97, 43.78], [1.5, 7.57, 44.0], [3.02, 3.42, 42.92], [3.02, 5.29, 42.81], [1.51, 8.38, 42.05], [1.51, 10.2, 42.1], [3.02, 10.76, 41.18], [3.02, 5.9, 41.07], [3.02, 2.87, 41.1], [3.02, 7.74, 41.17], [1.5, 3.45, 40.22], [1.5, 5.32, 40.2], [3.02, 8.34, 39.36], [3.02, 10.19, 39.36], [1.51, 10.77, 38.46], [1.5, 5.9, 38.44], [1.51, 2.88, 38.45], [1.51, 7.75, 38.45], [3.02, 3.48, 37.54], [3.02, 5.33, 37.53], [1.51, 8.34, 36.67], [1.51, 10.19, 36.68], [3.02, 10.77, 35.77], [3.02, 5.9, 35.75], [3.02, 2.88, 35.76], [3.02, 7.75, 35.76], [1.5, 3.48, 34.85], [1.5, 5.33, 34.84], [3.02, 8.34, 33.98], [3.02, 10.19, 33.99], [1.51, 10.77, 33.08], [1.5, 5.9, 33.07], [1.51, 2.88, 33.07], [1.51, 7.75, 33.08], [3.02, 3.48, 32.16], [3.02, 5.33, 32.16], [1.51, 8.32, 31.29], [1.5, 10.18, 31.31], [3.02, 10.76, 30.41], [3.02, 5.89, 30.34], [3.02, 2.88, 30.37], [3.02, 7.74, 30.42], [1.51, 3.48, 29.47], [1.51, 5.31, 29.43], [3.02, 8.27, 28.58], [3.02, 10.15, 28.64], [1.5, 10.67, 27.8], [1.5, 6.0, 27.56], [1.51, 2.84, 27.62], [1.5, 7.76, 27.8], [3.02, 3.62, 26.92], [3.02, 5.38, 26.71]], "relaxed_positions_A": [[3.02, 0.01, 6.52], [0.0, 3.24, 7.93], [1.51, 0.0, 7.67], [1.52, 2.02, 7.72], [1.52, 4.47, 7.71], [3.02, 19.45, 9.08], [3.03, 3.25, 9.83], [0.0, 0.0, 11.05], [1.51, 3.24, 11.13], [1.51, 5.2, 11.09], [1.51, 1.29, 11.08], [0.0, 3.24, 12.38], [0.0, 0.0, 13.06], [0.0, 3.24, 14.34], [1.51, 0.0, 14.34], [1.51, 1.96, 14.34], [1.51, 4.52, 14.34], [0.0, 0.0, 15.62], [0.0, 3.24, 16.31], [0.0, 0.0, 17.59], [1.51, 3.24, 17.59], [1.51, 5.21, 17.59], [1.51, 1.28, 17.59], [0.0, 3.24, 18.87], [0.0, 0.0, 19.55], [3.03, 3.24, 20.79], [1.51, 0.0, 20.8], [1.51, 1.97, 20.78], [1.51, 4.51, 20.88], [-0.0, 0.09, 22.08], [3.02, 3.09, 22.76], [-0.0, 19.36, 24.0], [1.51, 3.16, 23.96], [1.51, 5.08, 24.08], [1.51, 1.19, 24.21], [3.02, 3.0, 25.31], [3.02, 6.49, 6.52], [0.0, 9.73, 7.93], [1.51, 6.49, 7.67], [1.52, 8.5, 7.72], [1.52, 10.96, 7.71], [3.02, 6.48, 9.08], [3.03, 9.73, 9.83], [0.0, 6.49, 11.05], [1.51, 9.73, 11.13], [1.51, 11.69, 11.09], [1.51, 7.77, 11.08], [0.0, 9.73, 12.38], [0.0, 6.49, 13.06], [0.0, 9.73, 14.34], [1.51, 6.49, 14.34], [1.51, 8.45, 14.34], [1.51, 11.01, 14.34], [0.0, 6.49, 15.62], [0.0, 9.73, 16.31], [0.0, 6.49, 17.59], [1.51, 9.73, 17.59], [1.51, 11.69, 17.59], [1.51, 7.77, 17.59], [0.0, 9.73, 18.87], [0.0, 6.49, 19.55], [3.03, 9.71, 20.89], [1.51, 6.48, 20.96], [1.51, 8.47, 20.93], [1.51, 10.99, 20.93], [3.03, 6.51, 22.22], [3.03, 9.64, 23.09], [3.02, 6.3, 24.67], [1.51, 9.65, 24.28], [1.51, 11.67, 24.1], [1.51, 7.7, 24.49], [1.51, 10.24, 26.18], [3.02, 12.98, 6.52], [0.0, 16.22, 7.93], [1.51, 12.97, 7.67], [1.52, 14.99, 7.72], [1.52, 17.44, 7.71], [3.02, 12.97, 9.08], [3.03, 16.22, 9.83], [0.0, 12.97, 11.05], [1.51, 16.22, 11.13], [1.51, 18.17, 11.09], [1.51, 14.26, 11.08], [0.0, 16.22, 12.38], [0.0, 12.97, 13.06], [0.0, 16.22, 14.34], [1.51, 12.97, 14.34], [1.51, 14.94, 14.34], [1.51, 17.49, 14.34], [0.0, 12.97, 15.62], [0.0, 16.22, 16.31], [0.0, 12.97, 17.59], [1.51, 16.22, 17.59], [1.51, 18.18, 17.59], [1.51, 14.25, 17.59], [0.0, 16.22, 18.87], [0.0, 12.97, 19.55], [-0.0, 16.21, 20.8], [1.51, 12.98, 20.82], [1.51, 14.92, 20.77], [1.51, 17.51, 20.81], [-0.0, 12.94, 22.1], [-0.0, 16.16, 22.7], [3.03, 13.01, 24.04], [1.51, 16.23, 24.04], [1.51, 18.21, 23.88], [1.51, 14.24, 24.01], [-0.0, 16.49, 25.14], [3.02, 18.21, 44.62], [3.02, 0.45, 44.74], [1.51, 1.23, 44.12], [1.51, 15.49, 43.77], [1.51, 12.74, 43.84], [1.51, 17.34, 44.06], [3.02, 13.2, 42.99], [3.02, 15.06, 42.88], [1.51, 18.15, 42.12], [1.51, 0.51, 42.17], [3.02, 1.07, 41.24], [3.02, 15.67, 41.14], [3.02, 12.65, 41.16], [3.02, 17.51, 41.23], [1.51, 13.22, 40.29], [1.51, 15.09, 40.26], [3.02, 18.11, 39.42], [3.02, 0.51, 39.43], [1.51, 1.08, 38.52], [1.51, 15.68, 38.5], [1.51, 12.66, 38.51], [1.51, 17.52, 38.51], [3.02, 13.25, 37.6], [3.02, 15.1, 37.6], [1.51, 18.11, 36.74], [1.51, 0.51, 36.74], [3.02, 1.08, 35.83], [3.02, 15.68, 35.82], [3.02, 12.66, 35.82], [3.02, 17.52, 35.83], [1.51, 13.25, 34.92], [1.51, 15.1, 34.91], [3.02, 18.11, 34.05], [3.02, 0.51, 34.05], [1.51, 1.08, 33.15], [1.51, 15.68, 33.13], [1.51, 12.66, 33.14], [1.51, 17.52, 33.14], [3.02, 13.25, 32.23], [3.02, 15.1, 32.22], [1.51, 18.1, 31.37], [1.51, 0.5, 31.38], [3.02, 1.09, 30.52], [3.02, 15.69, 30.44], [3.02, 12.65, 30.44], [3.02, 17.53, 30.47], [1.51, 13.26, 29.54], [1.51, 15.11, 29.52], [3.02, 18.12, 28.66], [3.02, 0.51, 28.75], [1.51, 1.02, 27.91], [1.51, 15.81, 27.69], [1.51, 12.52, 27.74], [1.51, 17.63, 27.8], [3.02, 13.26, 27.01], [3.02, 14.98, 27.12], [3.02, 8.48, 44.62], [3.02, 10.18, 44.74], [1.51, 10.96, 44.12], [1.51, 5.76, 43.77], [1.51, 3.01, 43.84], [1.51, 7.61, 44.06], [3.02, 3.47, 42.99], [3.02, 5.34, 42.88], [1.51, 8.42, 42.12], [1.51, 10.24, 42.17], [3.02, 10.8, 41.24], [3.02, 5.94, 41.14], [3.02, 2.92, 41.16], [3.02, 7.78, 41.23], [1.51, 3.49, 40.29], [1.51, 5.36, 40.26], [3.02, 8.38, 39.42], [3.02, 10.23, 39.43], [1.51, 10.81, 38.52], [1.51, 5.95, 38.5], [1.51, 2.93, 38.51], [1.51, 7.79, 38.51], [3.02, 3.52, 37.6], [3.02, 5.37, 37.6], [1.51, 8.38, 36.74], [1.51, 10.23, 36.74], [3.02, 10.81, 35.83], [3.02, 5.95, 35.82], [3.02, 2.93, 35.82], [3.02, 7.79, 35.83], [1.51, 3.52, 34.92], [1.51, 5.37, 34.91], [3.02, 8.38, 34.05], [3.02, 10.23, 34.05], [1.51, 10.81, 33.15], [1.51, 5.95, 33.13], [1.51, 2.93, 33.14], [1.51, 7.79, 33.14], [3.02, 3.52, 32.23], [3.02, 5.37, 32.22], [1.51, 8.36, 31.35], [1.51, 10.23, 31.37], [3.02, 10.8, 30.46], [3.02, 5.95, 30.41], [3.02, 2.92, 30.44], [3.02, 7.79, 30.47], [1.51, 3.54, 29.55], [1.51, 5.36, 29.49], [3.02, 8.32, 28.62], [3.02, 10.19, 28.68], [1.51, 10.69, 27.84], [1.51, 6.05, 27.63], [1.51, 2.86, 27.66], [1.51, 7.83, 27.8], [3.02, 3.66, 26.97], [3.02, 5.41, 26.77]], "largest_force_eV_per_A": 0.057}, "notes_on_the_results": {"warnings": ["Alone, the slab of SiC has states deep in its gap, as a face that isn't fully reconstructed does. Its bare levels, the dipole and the work may therefore be far from a real surface's, and so may the line-up where the crystals hardly bond.", "The joined cell has rearranged, moving an atom of F in MgF₂ by 1.8 Å, and another search could end elsewhere.", "The crystals have begun to react or mix, and the values include that. These atoms have lost at least half of their shortest bonds to their own crystal, and are bonded to the other: 1 F of MgF₂ (from Mg to Si)."]}, "run_times": ["structure search with the learned potential PET-MAD and D3 (220 atoms): 535 s on 16 vCPUs (AMD EPYC).", "r²SCAN+rVV10 potentials and edges of a bulk crystal in our DFT code, 2 runs (6 to 8 atoms): 3 to 9 s each on 16 vCPUs (AMD EPYC).", "HSE06 band edges of a bulk crystal in our DFT code, 2 runs (6 to 8 atoms): 5 to 6 s each on 16 vCPUs (AMD EPYC, Intel Xeon).", "r²SCAN+rVV10 relaxation of a slab in our DFT code, 3 runs (108 to 220 atoms): 146 to 1,819 s each on 16 vCPUs (AMD EPYC, Intel Xeon).", "r²SCAN+rVV10 single point of a slab in our DFT code, 3 runs (108 to 220 atoms): 41 to 484 s each on 16 vCPUs (AMD EPYC, Intel Xeon)."]}